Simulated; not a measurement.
{"formula": "Tl5At2Cl3", "space_group": "C2/m", "property": "Bader charges", "method": {"name": "r²SCAN+rVV10, with Bader's analysis of the density", "program": "our DFT code", "known_error": "In our tests on over 100 crystals, our DFT code's and VASP's mean charges of an element differed by 0.01 e in the median, and by about 0.3 e at most, in perchlorates, where our DFT code's match a calculation with all the electrons."}, "notes": ["Sites are numbered by element in the order of the structure's list, and are given only where an element's atoms differ by 0.05 e or more.", "A Bader charge is not an oxidation state: in a salt it's usually smaller, and in an alloy it also counts how the atoms share the space.", "Our own script averages the atoms' charges, and gives any maximum of the density on a bond between two like atoms of a non-metal or metalloid to those atoms.", "The values leave out spin–orbit coupling.", "The remaining notes are on the crystal's structure and ground state.", "Nearly all the compounds of At from which the hull is built are copies of like elements' compounds, so a missing competing phase is likelier than usual.", "Spin–orbit coupling, left out unless a result names it, is strong in At. In our r²SCAN tests it raised four astatides' formation energies by 0.2 eV per At atom, lowered KAtF₄'s by as much, and narrowed the astatides' gaps by up to 0.9 eV.", "Without spin–orbit coupling, the gap in r²SCAN+rVV10 of a halide of Tl or Pb is typically about 10% too narrow.", "With spin–orbit coupling a gap in r²SCAN+rVV10 is usually too narrow, so it needn't be nearer the real one than the gap without."], "structure": {"cell": {"a": 16.615, "b": 4.758, "c": 11.45, "beta": 125.26}, "sites": [["Tl", "2a", 0, 0, 0], ["Tl", "4i", 0.0864, 0, 0.4214], ["Tl", "4i", 0.2947, 0, 0.195], ["At", "4i", 0.3431, 0, 0.7344], ["Cl", "2d", 0, 0.5, 0.5], ["Cl", "4i", 0.1192, 0, 0.8662]], "relaxed_in": "r²SCAN+rVV10", "starting_structure": "a guess, made by putting other elements into another crystal's structure, with its cell estimated from like compounds, by learned potentials and a fit to DFT's volumes"}, "values": {"mean_charges_e": {"Tl": 0.64, "At": -0.53, "Cl": -0.72}, "charges_of_unlike_sites_e": {"Tl1": 0.59, "Tl2": 0.63, "Tl3": 0.68}, "mean_basin_volumes_Å3": {"Tl": 32.6, "At": 53.1, "Cl": 32.8}}, "ground_state": {"method": "r²SCAN+rVV10", "program": "our DFT code", "energy_above_hull_meV_per_atom": 39, "magnetic_order": "none"}, "run_times": {"this_property": ["Our DFT code, r²SCAN+rVV10 single point with Bader charges (10 atoms, 120 k-points): 15 s on 16 vCPUs (Intel Xeon)."]}}